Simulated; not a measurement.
{"property": "binding of a point defect to a dislocation", "host": "Rh", "host_structure": "fcc", "dislocation": "1/2⟨110⟩ 60° dislocation", "burgers_vector": "1/2⟨110⟩, 2.67 Å long", "line": "⟨110⟩", "glide_plane": "{111}", "defect": "Ge in place of Rh", "series": ["Substitutes for Rh, and its vacancy, at the 1/2⟨110⟩ 60° dislocation in Rh, by defect", "Ge in place of Rh at the dislocations of Rh, by dislocation", "Substitutional Ge at the 1/2⟨110⟩ 60° dislocation in fcc elements, by host"], "definition": "The defect's energy in the perfect crystal less that at its best place found at the core, each over the same cell without it, so that a positive value means attraction. The defect is defined by the atoms added and removed, and may take any shape.", "cell": "A periodic cell of 630 atoms, 8.0 Å long along the line, has two straight dislocations of opposite sign. Each lies 24 Å from the nearest other, and the cell was strained to cancel its mean normal stresses across the line, which leaves shear stresses of up to 1.8 GPa. Like dislocations repeat every 41 Å on a glide plane, which makes a split or spread core narrower than a lone one. One dislocation takes the defect.", "method": "Plane-wave PAW DFT in our DFT code, at 0 K, with no vibrations or spin–orbit coupling. Every run has a cutoff of 330 eV (the middle of its fade, and below the program's default for many elements), with our DFT code's larger frozen core for Rh, and Gaussian smearing of 0.25 eV. PBEsol relaxed the structures, at its own lattice. The values in r²SCAN and RPBE are single points on those, scaled to each one's own volume. Each supercell's energy follows our DFT code's search for lower electronic states, magnetic ones included. The reference is a perfect supercell of 243 atoms with the same length along the line. Forces are under 0.02 eV/Å, with the atoms over 11 Å across the line from the defect held, on a 1×1×2 k-mesh that is shifted by a quarter step. Half-shifted meshes of 2×3×8 and 3×3×8 in the two cells, run from the same moments with no new search, change PBEsol's binding by +0.02 eV, which is added to each method's value. They also decide between places within 0.08 eV.", "search": "At the core the learned potential PET-MAD made 42 relaxations, from unlike sites and from random leaps. DFT relaxed 5 structures: the lowest of those and some sites picked for their strain or bonding. The perfect crystal was searched likewise, with 1 in DFT.", "known_errors": "This kind of calculation narrowly missed its check against measurements. r²SCAN gave 9 of 13 bindings within a factor of 1.5 (median error 18%), while H in Al, N in Fe, O in Ta and Ag in Al were 36 to 70% too weak. Differences between like cases had 13 of 16 signs right, but a median error of 53%, where 50% was allowed. That covers only the hosts Al, Fe, Ni, Cu, Ag, Ta and W. In a test with embedded-atom potentials, this cell bound a vacancy 15% more strongly in Al and 26% more strongly in Cu than a cell over twice as wide. In 5 DFT repeats, a line at least half as long again changed the binding by 0.015 eV (3%) on average. In 11 random cases, a search twice as wide and from another seed changed none by over 0.03 eV (3%). On nine bindings in Al, Cu, Mo and W, eight of them in smaller cells, r²SCAN in VASP differed by 0.012 eV (2%) on average, and by at most 0.035 eV (9%). On 27 in Al, Nb and Ta it differed by 0.029 eV (4%) on average, and most for Fe, whose moments differed too: by 0.12 eV (14%) in Ta, and by 0.23 eV in Nb, where our DFT code found no binding. In 58 tests of r²SCAN, PBEsol and RPBE on small cells, these settings gave forces within 0.5% of those at 600 eV with the default cores.", "binding_energy_eV": {"PBEsol": 0.42, "r²SCAN": 0.4, "RPBE": 0.37}, "agreement": "All find attraction. They span 0.05 eV, or 13% of their mean size.", "by_place": {"about": "PBEsol's binding at each unlike place that it relaxed, on the relaxations' mesh, plus the finer meshes' change of the best place's binding. So the other rows can be 0.1 eV off.", "columns": ["x from the core's middle (Å)", "y", "the clean site's volume (% over the crystal's)", "nearest atoms", "binding (eV)"], "rows": [[-2.9, -0.9, -2.5, "11 Rh at 2.50–2.77 Å", 0.42], [6.0, -0.8, -0.8, "11 Rh at 2.46–2.78 Å", 0.39], [-2.7, 1.4, 7.3, "12 Rh at 2.53–3.02 Å", 0.31], [-4.4, -3.1, -3.2, "12 Rh at 2.57–2.77 Å", 0.06], [3.1, -11.9, -0.2, "12 Rh at 2.65–2.70 Å", 0.01, "between the dislocations"]]}, "structures_in_PBEsol": {"about": "Of the main states. Atoms are given in Å from the guest, with z along the line, and at the core y normal to {111}. The crystal's nearest neighbours are 2.67 Å apart. A Löwdin charge depends on its basis, and suits only a comparison of the two places.", "clean_core": {"atoms_unlike_the_crystal's_by_common_neighbour_analysis_in_2.67_ang_of_line": {"hcp": 7, "other": 3}}, "at_the_core": {"ang_from_the_core's_middle": 3.0, "side": "the extra half-plane's (compressed)", "clean_site's_Voronoi_volume_percent_over_the_crystal's": -2.5, "nearest_atoms": "11 Rh at 2.50–2.77 Å", "ang_off_its_site": 0.03, "host_atoms_that_moved_over_0.3_bonds": 0, "Lowdin_charge_e": -0.35, "moment_added_to_the_cell_muB": 0.0, "atoms": ["Ge 0.00 0.00 0.00", "Rh -2.11 0.05 -1.33", "Rh 2.16 0.03 1.27", "Rh -2.14 0.04 1.33", "Rh 0.17 2.18 -1.25", "Rh 2.14 0.03 -1.36", "Rh 0.73 -2.21 1.21", "Rh 0.23 2.23 1.43", "Rh -1.50 -2.21 -0.09", "Rh 0.00 -0.04 2.70", "Rh 0.01 -0.07 -2.76", "Rh 0.74 -2.23 -1.47", "Rh -2.37 2.30 0.07", "Rh 2.72 2.25 0.09", "Rh 2.96 -2.20 -0.16", "Rh -1.50 -2.19 2.59", "Rh -1.50 -2.19 -2.77"]}, "in_the_perfect_crystal": {"nearest_atoms": "12 Rh at 2.66–2.68 Å", "ang_off_its_site": 0.0, "host_atoms_that_moved_over_0.3_bonds": 0, "Lowdin_charge_e": -0.36, "moment_added_to_the_cell_muB": 0.0, "atoms": ["Ge 0.00 0.00 0.00", "Rh 0.00 0.00 -2.66", "Rh 0.00 0.00 2.66", "Rh 0.77 -2.19 1.34", "Rh -1.55 -2.18 0.00", "Rh 0.77 -2.19 -1.34", "Rh 1.55 2.19 0.00", "Rh -0.77 2.19 -1.34", "Rh -0.77 2.19 1.34", "Rh -2.32 0.00 1.33", "Rh 2.32 0.00 -1.33", "Rh -2.32 0.00 -1.34", "Rh 2.32 0.00 1.34", "Rh -1.54 -2.18 -2.67", "Rh -1.54 -2.18 2.67", "Rh 1.54 2.18 2.67", "Rh 1.54 2.18 -2.67", "Rh 3.09 -2.18 0.00", "Rh -3.09 2.18 0.00"]}}, "run_times": ["PBEsol relaxation of the host alone in the dipole's cell, with a search for lower electronic states, in our DFT code (630 atoms): 153 s on one H200.", "a search of a defect's sites and shapes, with the learned potential PET-MAD, 2 runs (243 to 630 atoms): 78 to 242 s each on 16 vCPUs (AMD EPYC, Intel Xeon).", "PBEsol relaxation of the defect in the dipole's cell, with a search for lower electronic states, in our DFT code, 4 runs (630 atoms): 137 to 143 s each on one H200.", "PBEsol relaxation of the defect in the dipole's cell, with a search for lower electronic states, in our DFT code (630 atoms): 144 s on one H100.", "PBEsol single point of the host alone in the dipole's cell, on a finer mesh, in our DFT code (630 atoms): 138 s on one H200.", "PBEsol single point of the defect in the dipole's cell, on a finer mesh, in our DFT code (630 atoms): 180 s on one H100.", "PBEsol single point of the defect in the dipole's cell, on a finer mesh, in our DFT code (630 atoms): 128 s on one H200.", "r²SCAN single point of the defect in the dipole's cell, with a search for lower electronic states, in our DFT code (630 atoms): 258 s on one H100.", "r²SCAN single point of the host alone in the dipole's cell, with a search for lower electronic states, in our DFT code (630 atoms): 235 s on one H200.", "RPBE single point of the defect in the dipole's cell, with a search for lower electronic states, in our DFT code (630 atoms): 140 s on one H200.", "RPBE single point of the host alone in the dipole's cell, with a search for lower electronic states, in our DFT code (630 atoms): 135 s on one H200.", "PBEsol relaxation of the host alone in the perfect supercell, with a search for lower electronic states, in our DFT code (243 atoms): 627 s on 16 vCPUs (AMD EPYC).", "PBEsol relaxation of the defect in the perfect supercell, with a search for lower electronic states, in our DFT code (243 atoms): 563 s on 16 vCPUs (AMD EPYC).", "PBEsol single point of the host alone in the perfect supercell, on a finer mesh, in our DFT code (243 atoms): 26 s on one H100.", "PBEsol single point of the defect in the perfect supercell, on a finer mesh, in our DFT code (243 atoms): 25 s on one H200.", "r²SCAN single point of the defect in the perfect supercell, with a search for lower electronic states, in our DFT code (243 atoms): 963 s on 16 vCPUs (AMD EPYC).", "r²SCAN single point of the host alone in the perfect supercell, with a search for lower electronic states, in our DFT code (243 atoms): 1,103 s on 16 vCPUs (AMD EPYC).", "RPBE single point of the defect in the perfect supercell, with a search for lower electronic states, in our DFT code (243 atoms): 536 s on 16 vCPUs (AMD EPYC).", "RPBE single point of the host alone in the perfect supercell, with a search for lower electronic states, in our DFT code (243 atoms): 514 s on 16 vCPUs (AMD EPYC)."]}